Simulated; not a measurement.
{"formula": "ZrTaSn", "space_group": "P4/nmm", "property": "Bader charges", "method": {"name": "r²SCAN, with Bader's analysis of the density", "program": "our DFT code", "known_error": "In our tests on over 100 crystals, our DFT code's and VASP's mean charges of an element differed by 0.01 e in the median, and by about 0.3 e at most, in perchlorates, where our DFT code's match a calculation with all the electrons."}, "notes": ["A Bader charge is not an oxidation state: in a salt it's usually smaller, and in an alloy it also counts how the atoms share the space.", "Our own script averages the atoms' charges, and gives any maximum of the density on a bond between two like atoms of a non-metal or metalloid to those atoms.", "Electrons between the atoms, as in an electride, count as an atom's unless the density has a maximum there.", "The values leave out spin–orbit coupling."], "structure": {"origin_choice": 2, "cell": {"a": 4.009, "c": 7.888}, "sites": [["Zr", "2c", 0.25, 0.25, 0.3595], ["Ta", "2a", 0.75, 0.25, 0], ["Sn", "2c", 0.25, 0.25, 0.7342]], "relaxed_in": "r²SCAN", "starting_structure": "a guess, made by putting other elements into a known structure and scaling its cell"}, "values": {"mean_charges_e": {"Zr": 1.28, "Ta": 0.26, "Sn": -1.54}, "mean_basin_volumes_Å3": {"Zr": 17.2, "Ta": 18.8, "Sn": 27.4}}, "ground_state": {"method": "r²SCAN", "program": "our DFT code", "energy_above_hull_meV_per_atom": 41, "magnetic_order": "none"}, "run_times": {"this_property": ["Our DFT code, r²SCAN single point with Bader charges (6 atoms, 720 k-points): 41 s on 4 vCPUs (Intel Xeon)."]}}